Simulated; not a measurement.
{"series": "Adsorption of GaEt3 on β-Si₃N₄(0001)", "what_changes": "how the surface is ended", "about": "These values are gathered from the members' own records, and the series may have further members that aren't given here. A pair of members is compared in the methods that have both. The methods disagree on it if two put it in opposite orders, each by more than any stated margin, and it's otherwise too close to tell if one is within that margin. Signs are counted likewise. A percentage is null where the mean size is within the margin. Agreement between methods doesn't show that they're right.", "quantities": [{"quantity": "adsorption energy, in eV", "methods_and_checks": ["Plane-wave PAW DFT, with one adsorbate in a periodic slab's cell. A learned potential proposed the poses, r²SCAN+rVV10 relaxed the best, and the other functionals took its lowest structure, which they relaxed again on metals and left as it was elsewhere, so another form may be lower in them. Each value is for the lowest structure found in which the adsorbate stays whole, counted from the clean slab and the free adsorbate, and is negative for binding. A member that reacted in every start, or in effect in its lowest structure, is missing. Reactions weren't searched for and no barrier was calculated, so a member with no remark on a lower product may be only metastable too. Members can also differ in their cell, as each one's coverage shows, and unlike surfaces in their slab's thickness and in how fully they're ended."], "members": [{"member": "β-Si₃N₄(0001) with 6.0 F and 6.0 NH per nm²", "note": "0.7 per nm²; Ga partly bonded to the surface's F at 2.44 Å; its class is unchecked against measurements", "r²SCAN+rVV10": -0.77, "rev-vdW-DF2": -0.6, "RPBE-D3": -0.62, "HSE06-D3": -0.78, "ωB97M-V": -0.81}, {"member": "β-Si₃N₄(0001) with 6.0 NH₂ and 6.0 NH per nm²", "note": "0.7 per nm²; Ga bonded to the surface's N at 2.14 Å; its class is unchecked against measurements", "r²SCAN+rVV10": -1.21, "rev-vdW-DF2": -1.01, "RPBE-D3": -1.09, "HSE06-D3": -1.28, "ωB97M-V": -1.22}, {"member": "β-Si₃N₄(0001) with 6.0 OH and 6.0 NH per nm²", "note": "0.7 per nm²; Ga bonded to the surface's O at 2.28 Å; counted from a metastable form of the clean slab; its class is unchecked against measurements", "r²SCAN+rVV10": -0.94, "rev-vdW-DF2": -0.71, "RPBE-D3": -0.72, "HSE06-D3": -0.93, "ωB97M-V": -1.01}], "agreement": {"margin": 0.05, "all methods": {"on_each_member's_sign": {"agree": 3, "disagree": 0}, "on_each_pair's_order": {"agree": 3, "disagree": 0}}, "rev-vdW-DF2 against r²SCAN+rVV10": {"on_each_member's_sign": {"agree": 3, "disagree": 0}, "on_each_pair's_order": {"agree": 3, "disagree": 0}, "mean_difference": 0.2, "mean_absolute_difference_as_percent_of_the_mean_size": 20.5, "mean_absolute_difference_in_changes_between_members_as_percent_of_their_mean_size": 13.6}, "RPBE-D3 against r²SCAN+rVV10": {"on_each_member's_sign": {"agree": 3, "disagree": 0}, "on_each_pair's_order": {"agree": 3, "disagree": 0}, "mean_difference": 0.163, "mean_absolute_difference_as_percent_of_the_mean_size": 16.8, "mean_absolute_difference_in_changes_between_members_as_percent_of_their_mean_size": 22.7}, "HSE06-D3 against r²SCAN+rVV10": {"on_each_member's_sign": {"agree": 3, "disagree": 0}, "on_each_pair's_order": {"agree": 3, "disagree": 0}, "mean_difference": -0.0233, "mean_absolute_difference_as_percent_of_the_mean_size": 3.1, "mean_absolute_difference_in_changes_between_members_as_percent_of_their_mean_size": 18.2}, "ωB97M-V against r²SCAN+rVV10": {"on_each_member's_sign": {"agree": 3, "disagree": 0}, "on_each_pair's_order": {"agree": 3, "disagree": 0}, "mean_difference": -0.04, "mean_absolute_difference_as_percent_of_the_mean_size": 4.1, "mean_absolute_difference_in_changes_between_members_as_percent_of_their_mean_size": 13.6}}}]}